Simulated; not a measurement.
{"formula": "La5Ge3C", "space_group": "P6_3/mcm", "property": "plasma frequency and Fermi velocity", "method": {"name": "r²SCAN", "program": "The DFT code and BoltzTraP2 26.3.1", "known_error": "In our tests on 28 metals, its plasma frequencies missed the measured ones by 13% in the median and were mostly too high, most of all in the magnets Fe and FeSn, at 1.7 and 2.6 times the measured."}, "notes": ["BoltzTraP2 interpolated the bands from 672 irreducible k-points. The sums over the Fermi surface are at 300 K, without spin–orbit coupling. The plasma frequency is Drude's, unscreened. All electrons are taken to have one mean free path λ, which isn't calculated. Correlations that make electrons heavier are left out."], "structure": {"cell": {"a": 8.994, "c": 7.038}, "sites": [["La", "4d", "1/3", "2/3", 0], ["La", "6g", 0.2201, 0, 0.25], ["Ge", "6g", 0.5831, 0, 0.25], ["C", "2b", 0, 0, 0]], "relaxed_in": "r²SCAN", "starting_structure": "a guess, made by putting other elements into another crystal's structure, and relaxing or resizing it with learned potentials"}, "values": {"plasma_frequency_eV": 1.43, "rms_fermi_velocity_1e5_m_per_s": 1.41, "resistivity_times_mean_free_path_1e-16_ohm_m2": 37.7, "lowest_plasma_frequency_eV": 1.03, "highest_plasma_frequency_eV": 2.0, "resistivity_times_mean_free_path_along_best_axis_1e-16_ohm_m2": 20.0, "resistivity_times_mean_free_path_along_worst_axis_1e-16_ohm_m2": 67.7}, "ground_state": {"method": "r²SCAN", "program": "dft", "energy_above_hull_meV_per_atom": 97, "magnetic_order": "none"}, "notes_on_the_results": {"notes": ["The plasma frequency is 1.03 eV in the ab plane and 2.00 along c, with a root mean square of 1.43. On their own k-mesh, these sums have 1.09 states per eV and atom at the Fermi level.", "The resistivity times λ is 67.7 × 10⁻¹⁶ Ω m² in the ab plane and 20.0 along c, with a harmonic mean of 37.7."]}, "run_times": {"this_property": ["r²SCAN single point with band energies, 9 runs (18 atoms, 150 k-points): from 22 s (bands at 24 k-points) to 81 s (bands at 320 k-points) on 16 vCPUs, summing to 7.8 min.", "BoltzTraP2, band interpolation and Boltzmann transport, 5 runs (18 atoms, 9 bands): from 2 s (24 irreducible k-points) to 9 s (672 irreducible k-points) on 4 vCPUs (AMD EPYC), summing to 20 s.", "Together these used 2.1 vCPU-hours."]}}